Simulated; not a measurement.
{"property": "how strain changes a point defect's energies", "host": "zinc-blende GaP", "formula": "GaP", "defect": "Ni on a site of Ga", "symbol": "Ni_Ga", "method": "Plane-wave PAW DFT, in a supercell of 256 sites with one k-point away from Γ, Gaussian smearing of 0.01 eV and no symmetry, at 0 K and without vibrations, dispersion or spin–orbit coupling. Each charge starts from its own lowest site, structure and spin, which a search of many sites, rebonded shapes and random moves had found in r²SCAN and HSE06, without strain. Other low shapes or spins were tried again here, and any that came lower was taken. HSE06 relaxed the atoms to 0.005 eV/Å without strain, and to 0.01 at each strain of the series. DD-r²SCAN and r²SCAN each moved the atoms again, without strain. Each method has its own lattice and elastic constants, and its cutoff's middle is 390 eV in HSE06, 570 eV in DD-r²SCAN and 570 eV in r²SCAN. DD-r²SCAN is a dielectric-dependent global hybrid on r²SCAN, whose 10.7% of exact exchange is the inverse of r²SCAN's optical permittivity. G₀W₀ gives only the slope of the host's gap, on r²SCAN's orbitals and lattice and among 6×6×6 k-points. Each relaxed cell was searched for lower electronic states, with an open shell's net spin held. A strained one starts from the unstrained structure and magnetic order, so another form may come lower under strain. Dipoles come from the stress less the perfect supercell's, averaged over the defect's own symmetry. Charged formation energies have Kumagai and Oba's correction, with r²SCAN's static permittivity and its slope in the strain. Their dipoles take the band edge's own slope, in place of the program's estimated offset.", "known_error": "Against measurements, and as a share of their mean size, HSE06 missed the volumes of 12 dopants in Si, Ge, GaAs and diamond by 20% on average, the pressure shifts of 16 levels in Si, Ge, GaAs and InP by 19%, and the traceless dipoles of 6 defects in Si and diamond by 26%, with every clear sign right. Most of those levels' shifts are largely the band's own. No other host was checked, and so no oxide or nitride.", "definitions": "Strain and stress are positive in tension. The conventional cell's a lies along x and its b in the plane of x and y, and tensors are listed as xx, yy, zz, yz, xz and xy. The elastic dipole is minus the formation energy's slope in the strain, with the atoms' chemical potentials fixed. The relaxation volume is that energy's slope in the pressure, where 1 Å³ is 6.24 meV/GPa. It's the crystal's change of volume at a fixed number of sites. An atom's listed neighbours are only its nearest, and may leave out bonds that are over about a tenth longer. A charged defect's values depend on where its electrons go, and have the Fermi level tied to the valence band's top unless they name the conduction band. Where a strain splits either edge, dipoles and slopes take its mean, while the series takes the highest valence state and the lowest conduction one. Under biaxial strain the crystal is a film on the named plane with a free face, and under uniaxial stress a bar along the named direction with free sides, both by linear elasticity. Slopes are for the printed orientation under each equivalent plane or direction. The series takes at each sign the one that lowers the energy most, as if the defect could turn. Each charge is oriented and turned by itself, so the difference of two charges' printed slopes needn't be a level's.", "notes": ["At the charge 0: Another spin lay close in the search, so the spin is uncertain."], "host_crystal": {"space_group": "F-43m", "a_b_c_Å": {"HSE06": [5.465, 5.465, 5.465], "DD-r²SCAN": [5.444, 5.444, 5.444], "r²SCAN": [5.452, 5.452, 5.452]}, "volume_per_atom_Å3": {"HSE06": 20.4, "DD-r²SCAN": 20.17, "r²SCAN": 20.26}, "bulk_modulus_GPa": {"HSE06": 88, "DD-r²SCAN": 91, "r²SCAN": 88}, "elastic_constants_in_HSE06_GPa": {"C11": 142, "C12": 61, "C44": 72}, "band_gap_eV": {"HSE06": 2.27, "DD-r²SCAN": 2.35, "r²SCAN": 1.85}, "gap_under_pressure_meV_per_GPa": {"HSE06": -20.1, "DD-r²SCAN": -18.0, "r²SCAN": -19.1, "G₀W₀": -13.3}, "dipole_to_add_per_unit_charge_for_the_conduction_band_in_HSE06_eV": [-1.8, -1.8, -1.8, 0.0, 0.0, 0.0]}, "states": [{"charge": 0, "net_spin_μB": 3, "structure_in_HSE06": {"point_group_within_0.04_Å": "-43m", "in_words": "One Ni has 4 P at 2.28 Å, and lies on a site of Ga, which in the perfect crystal has 4 neighbours at a mean 2.37 Å. The largest moments, in μB, are 1.53 on Ni, 0.19 on P, 0.19 on P and 0.19 on P.", "nearest_atoms_Å": ["Ni 0.00 0.00 0.00", "P -1.32 1.32 1.32", "P 1.32 -1.32 1.32", "P -1.32 -1.32 -1.32", "P 1.32 1.32 -1.32"]}, "Bader_charges_and_volumes_in_HSE06": "Ni +0.49 e and 14.1 Å³; the perfect host's Ga +0.97 e and 14.6 Å³; the perfect host's P -0.97 e and 26.2 Å³", "elastic_dipole_eV": {"HSE06": [-3.2, -3.2, -3.2, 0.0, 0.0, 0.0], "DD-r²SCAN": [-3.4, -3.4, -3.4, 0.0, 0.0, 0.0], "r²SCAN": [-3.8, -3.8, -3.8, 0.0, 0.0, 0.0]}, "relaxation_volume_Å3": {"HSE06": -5.8, "DD-r²SCAN": -6.1, "r²SCAN": -7.0}, "slopes_of_the_formation_energy": {"meV_per_%_of_biaxial_strain": {"(0 0 1), (0 1 0), (1 0 0)": {"HSE06": 37, "DD-r²SCAN": 39, "r²SCAN": 44}}, "meV_per_%_of_strain_under_uniaxial_stress": {"[1 1 0], [1 -1 0], [1 0 -1], [0 1 1], [0 1 -1], [1 0 1]": {"HSE06": 18, "DD-r²SCAN": 19, "r²SCAN": 22}}}}, {"charge": -1, "net_spin_μB": 2, "structure_in_HSE06": {"point_group_within_0.04_Å": "3m", "in_words": "One Ni has 4 P at 2.31 to 2.32 Å, and lies on a site of Ga, which in the perfect crystal has 4 neighbours at a mean 2.37 Å. The largest moments, in μB, are 1.49 on Ni.", "nearest_atoms_Å": ["Ni 0.00 0.00 0.00", "P -1.39 1.23 1.39", "P 1.23 -1.39 1.39", "P -1.39 -1.39 -1.23", "P 1.34 1.34 -1.34"]}, "Bader_charges_and_volumes_in_HSE06": "Ni +0.57 e and 14.2 Å³", "elastic_dipole_eV": {"HSE06": [-2.2, -2.2, -2.2, -1.4, -1.4, 1.4], "DD-r²SCAN": [-2.6, -2.6, -2.6, -1.5, -1.5, 1.5], "r²SCAN": [-3.7, -3.7, -3.7, -1.7, -1.7, 1.7]}, "relaxation_volume_Å3": {"HSE06": -4.1, "DD-r²SCAN": -4.7, "r²SCAN": -6.7}, "relaxation_volume_with_the_Fermi_level_at_the_conduction_band_Å3": {"HSE06": -0.9, "DD-r²SCAN": -1.8, "r²SCAN": -3.6}, "slopes_of_the_formation_energy": {"meV_per_%_of_biaxial_strain": {"(0 0 1), (0 1 0), (1 0 0)": {"HSE06": 26, "DD-r²SCAN": 30, "r²SCAN": 42}}, "meV_per_%_of_strain_under_uniaxial_stress": {"[1 1 0], [1 0 -1], [0 1 -1]": {"HSE06": -2, "DD-r²SCAN": -1, "r²SCAN": 3}, "[1 -1 0], [0 1 1], [1 0 1]": {"HSE06": 27, "DD-r²SCAN": 30, "r²SCAN": 38}}}}, {"charge": -2, "net_spin_μB": 1, "structure_in_HSE06": {"point_group_within_0.04_Å": "3m", "in_words": "One Ni has 4 P at 2.26 to 2.31 Å, and lies on a site of Ga, which in the perfect crystal has 4 neighbours at a mean 2.37 Å. The largest moments, in μB, are 0.90 on Ni.", "nearest_atoms_Å": ["Ni 0.00 0.00 0.00", "P -1.26 -1.40 -1.26", "P 1.40 1.26 -1.26", "P -1.26 1.26 1.40", "P 1.33 -1.33 1.33"]}, "Bader_charges_and_volumes_in_HSE06": "Ni +0.29 e and 14.6 Å³", "elastic_dipole_eV": {"HSE06": [-3.0, -3.0, -3.0, 1.1, -1.1, 1.1], "DD-r²SCAN": [-3.5, -3.5, -3.5, 1.3, -1.3, 1.3], "r²SCAN": [-4.3, -4.3, -4.3, 1.6, -1.6, 1.6]}, "relaxation_volume_Å3": {"HSE06": -5.5, "DD-r²SCAN": -6.2, "r²SCAN": -7.8}, "relaxation_volume_with_the_Fermi_level_at_the_conduction_band_Å3": {"HSE06": 0.9, "DD-r²SCAN": -0.5, "r²SCAN": -1.6}, "slopes_of_the_formation_energy": {"meV_per_%_of_biaxial_strain": {"(0 0 1), (0 1 0), (1 0 0)": {"HSE06": 34, "DD-r²SCAN": 41, "r²SCAN": 49}}, "meV_per_%_of_strain_under_uniaxial_stress": {"[1 1 0], [1 0 -1], [0 1 1]": {"HSE06": 6, "DD-r²SCAN": 7, "r²SCAN": 8}, "[1 -1 0], [0 1 -1], [1 0 1]": {"HSE06": 28, "DD-r²SCAN": 33, "r²SCAN": 40}}}}], "levels": [{"transition": "(0/-1)", "above_the_valence_band_eV": {"HSE06": 0.35, "DD-r²SCAN": 0.51, "r²SCAN": 0.49}, "growth_of_its_distance_from_the_valence_band_meV_per_GPa": {"HSE06": 11, "DD-r²SCAN": 9, "r²SCAN": 2}, "growth_of_its_distance_from_the_conduction_band_meV_per_GPa": {"HSE06": -31, "DD-r²SCAN": -27, "r²SCAN": -21}}, {"transition": "(-1/-2)", "above_the_valence_band_eV": {"HSE06": 1.64, "DD-r²SCAN": 1.71, "r²SCAN": 1.32}, "growth_of_its_distance_from_the_valence_band_meV_per_GPa": {"HSE06": -9, "DD-r²SCAN": -10, "r²SCAN": -7}, "growth_of_its_distance_from_the_conduction_band_meV_per_GPa": {"HSE06": -11, "DD-r²SCAN": -8, "r²SCAN": -12}}], "agreement_of_the_methods": "Each of the defect's volumes and slopes has 3 methods. Of the 15 that aren't close to zero, they differ on the sign of 1 (the volume of the charge -2 at the conduction band), and their range is a median 32% of the largest size. They differ on the order of the charges' volumes.", "series_in_HSE06": {"hydrostatic_pressure": {"volume_change_%": [-1.5, 0.0, 1.5], "pressure_GPa": [1.36, 0.0, -1.27], "band_gap_eV": [2.246, 2.271, 2.295], "charge_0": {"change_in_formation_energy_meV": [-50, 0, 46], "mean_distance_from_Ni_to_its_4_nearest_P_Å": [2.27, 2.283, 2.297]}, "charge_-1": {"change_in_formation_energy_meV": [-35, 0, 31], "mean_distance_from_Ni_to_its_4_nearest_P_Å": [2.3, 2.316, 2.332]}, "charge_-2": {"change_in_formation_energy_meV": [-46, 0, 41], "mean_distance_from_Ni_to_its_4_nearest_P_Å": [2.26, 2.275, 2.29]}, "(0/-1)_above_the_valence_band_eV": [0.369, 0.354, 0.338], "(-1/-2)_above_the_valence_band_eV": [1.63, 1.641, 1.651]}, "biaxial_strain_on_(0 0 1)_unless_another_is_named": {"strain_%": [-2.0, -1.0, 0.0, 1.0, 2.0], "stress_GPa": [-3.21, -1.55, 0.0, 1.46, 2.82], "volume_change_per_unit_strain": 1.14, "band_gap_eV": [2.046, 2.16, 2.271, 2.114, 1.959], "rise_of_the_valence_top_beyond_its_mean_slope_meV": [81, 38, 0, 71, 139], "what_spin–orbit_coupling_would_add_to_that_rise_meV": [0, 0, 0, -18, -24], "charge_0": {"change_in_formation_energy_meV": [-88, -40, 0, 34, 62], "mean_distance_from_Ni_to_its_4_nearest_P_Å": [2.264, 2.273, 2.283, 2.294, 2.305]}, "charge_-1": {"change_in_formation_energy_meV": [-172, -75, 0, -70, -140], "mean_distance_from_Ni_to_its_4_nearest_P_Å": [2.29, 2.303, 2.316, 2.326, 2.337]}, "charge_-2": {"change_in_formation_energy_meV": [-253, -116, 0, -119, -259], "mean_distance_from_Ni_to_its_4_nearest_P_Å": [2.253, 2.264, 2.275, 2.285, 2.294]}, "(0/-1)_above_the_valence_band_eV": [0.271, 0.319, 0.354, 0.251, 0.153], "(-1/-2)_above_the_valence_band_eV": [1.56, 1.6, 1.641, 1.592, 1.522]}, "uniaxial_stress_along_[1 1 0]_unless_another_is_named": {"strain_%": [-1.0, 0.0, 1.0], "stress_GPa": [-1.5, 0.0, 1.44], "volume_change_per_unit_strain": 0.56, "band_gap_eV": [2.175, 2.271, 2.183], "rise_of_the_valence_top_beyond_its_mean_slope_meV": [60, 0, 34], "what_spin–orbit_coupling_would_add_to_that_rise_meV": [-17, 0, -6], "charge_0": {"change_in_formation_energy_meV": [-20, 0, 16], "mean_distance_from_Ni_to_its_4_nearest_P_Å": [2.278, 2.283, 2.289]}, "charge_-1": {"direction": ["[1 -1 0]", null, "[1 1 0]"], "change_in_formation_energy_meV": [-89, 0, -57], "mean_distance_from_Ni_to_its_4_nearest_P_Å": [2.31, 2.316, 2.32]}, "charge_-2": {"direction": ["[1 -1 0]", null, "[1 1 0]"], "change_in_formation_energy_meV": [-152, 0, -64], "mean_distance_from_Ni_to_its_4_nearest_P_Å": [2.269, 2.275, 2.28]}, "(0/-1)_above_the_valence_band_eV": [0.285, 0.354, 0.281], "(-1/-2)_above_the_valence_band_eV": [1.578, 1.641, 1.634]}}, "run_times": ["r²SCAN relaxation and search for lower states of the perfect supercell, in the DFT code (256 atoms): 223 s on 32 vCPUs (AMD EPYC).", "r²SCAN relaxation, in the DFT code, 2 runs (256 atoms): 492 to 555 s each on 32 vCPUs (AMD EPYC, Intel Xeon).", "HSE06 relaxation and search for lower states of the perfect supercell, in the DFT code (256 atoms): 56 s on one H200.", "HSE06 relaxation, in the DFT code, 2 runs (256 atoms): 32 to 93 s each on one H100.", "HSE06 relaxation and search for lower states, in the DFT code, 4 runs (256 atoms): 76 to 148 s each on one H100.", "HSE06 relaxations and searches for lower states under strain of the perfect supercell, in the DFT code, 3 runs (256 atoms): 96 to 100 s each on one H200.", "HSE06 relaxations and searches for lower states under strain of the perfect supercell, in the DFT code (256 atoms): 179 s on one H100.", "HSE06 relaxations and searches for lower states under strain, in the DFT code, 3 runs (256 atoms): 580 to 1,002 s each on one H100.", "DD-r²SCAN relaxation and search for lower states of the perfect supercell, in the DFT code (256 atoms): 99 s on one H200.", "DD-r²SCAN relaxation and search for lower states, in the DFT code, 3 runs (256 atoms): 123 to 179 s each on one H100.", "r²SCAN relaxation and search for lower states, in the DFT code, 3 runs (256 atoms): 369 to 598 s each on 32 vCPUs (AMD EPYC)."]}